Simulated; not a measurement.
{"series": "The 180° wall on (10-10), the zigzag inversion boundary IDB*, in AlN, with La in place of Al, neutral, at (0.333, 0.667, 0) of the non-polar parent's cell", "what_changes": "the cell's width", "about": "These values are gathered from the members' own records, and the series may have further members that aren't given here. A pair of members is compared in the methods that have both. The methods disagree on it if two put it in opposite orders, each by more than any stated margin, and it's otherwise too close to tell if one is within that margin. Signs are counted likewise. A percentage is null where the mean size is within the margin. Agreement between methods doesn't show that they're right.", "quantities": [{"quantity": "the defect's binding energy to the wall, in eV", "methods_and_checks": ["Plane-wave PAW DFT at 0 K in the DFT code. The structures are r²SCAN+rVV10's, and the other methods are single points on those, scaled to their own lattices. No measured binding energy was found. In cells of 1.5 to 2.25 times the area, those of 54 cases in wurtzites changed on average by 7% of their mean size (one more took another form), three in PbTiO₃ by 27% and nine in HfO₂ by 23%."], "members": [{"member": "one defect to 93 Å²", "note": "The lowest place is at an end of the range, so a deeper one may lie beyond it.", "r²SCAN+rVV10": 0.054, "r²SCAN": 0.055, "PBEsol": 0.041, "LDA": 0.044, "HSE06": 0.048}, {"member": "one defect to 185 Å²", "note": "The lowest place is at an end of the range, so a deeper one may lie beyond it.", "r²SCAN+rVV10": 0.071, "r²SCAN": 0.072, "PBEsol": 0.057, "LDA": 0.061, "HSE06": 0.064}], "agreement": {"margin": 0.02, "all methods": {"on_each_member's_sign": {"agree": 2, "disagree": 0}, "on_each_pair's_order": {"agree": 0, "disagree": 0, "too_close_to_tell": 1}}, "r²SCAN against r²SCAN+rVV10": {"on_each_member's_sign": {"agree": 2, "disagree": 0}, "on_each_pair's_order": {"agree": 0, "disagree": 0, "too_close_to_tell": 1}, "mean_difference": 0.001, "mean_absolute_difference_as_percent_of_the_mean_size": 1.6, "mean_absolute_difference_in_changes_between_members_as_percent_of_their_mean_size": null}, "PBEsol against r²SCAN+rVV10": {"on_each_member's_sign": {"agree": 2, "disagree": 0}, "on_each_pair's_order": {"agree": 0, "disagree": 0, "too_close_to_tell": 1}, "mean_difference": -0.0135, "mean_absolute_difference_as_percent_of_the_mean_size": 21.6, "mean_absolute_difference_in_changes_between_members_as_percent_of_their_mean_size": null}, "LDA against r²SCAN+rVV10": {"on_each_member's_sign": {"agree": 2, "disagree": 0}, "on_each_pair's_order": {"agree": 0, "disagree": 0, "too_close_to_tell": 1}, "mean_difference": -0.01, "mean_absolute_difference_as_percent_of_the_mean_size": 16.0, "mean_absolute_difference_in_changes_between_members_as_percent_of_their_mean_size": null}, "HSE06 against r²SCAN+rVV10": {"on_each_member's_sign": {"agree": 2, "disagree": 0}, "on_each_pair's_order": {"agree": 0, "disagree": 0, "too_close_to_tell": 1}, "mean_difference": -0.0065, "mean_absolute_difference_as_percent_of_the_mean_size": 10.4, "mean_absolute_difference_in_changes_between_members_as_percent_of_their_mean_size": null}}}, {"quantity": "the barrier of the step through the defect, as the mean of its two directions, less the clean wall's, in eV", "methods_and_checks": ["Plane-wave PAW DFT at 0 K in the DFT code. The structures are r²SCAN+rVV10's, and the other methods are single points on those, scaled to their own lattices. These barriers are for a periodic cell, and none has been checked against a measurement. In AlN eight defects' effects on one changed by 100% of their mean size, on average, in a cell of twice the area. The wall was held flat, so that all the rows of atoms in one plane reverse together. A wall that moves row by row meets lower barriers."], "members": [{"member": "one defect to 93 Å²", "note": "The lowest place is at an end of the range, so a deeper one may lie beyond it.", "r²SCAN+rVV10": 0.389, "r²SCAN": 0.394, "PBEsol": 0.324, "LDA": 0.333, "HSE06": 0.378}, {"member": "one defect to 185 Å²", "note": "The lowest place is at an end of the range, so a deeper one may lie beyond it. Band 2 didn't fully converge, and the largest force at its top is 0.02 eV/Å.", "r²SCAN+rVV10": 0.045, "r²SCAN": 0.041, "PBEsol": 0.008, "LDA": 0.003, "HSE06": 0.026}], "agreement": {"margin": 0.02, "all methods": {"on_each_member's_sign": {"agree": 1, "disagree": 0, "too_close_to_tell": 1}, "on_each_pair's_order": {"agree": 1, "disagree": 0}}, "r²SCAN against r²SCAN+rVV10": {"on_each_member's_sign": {"agree": 2, "disagree": 0}, "on_each_pair's_order": {"agree": 1, "disagree": 0}, "mean_difference": 0.0005, "mean_absolute_difference_as_percent_of_the_mean_size": 2.1, "mean_absolute_difference_in_changes_between_members_as_percent_of_their_mean_size": 2.6}, "PBEsol against r²SCAN+rVV10": {"on_each_member's_sign": {"agree": 1, "disagree": 0, "too_close_to_tell": 1}, "on_each_pair's_order": {"agree": 1, "disagree": 0}, "mean_difference": -0.051, "mean_absolute_difference_as_percent_of_the_mean_size": 23.5, "mean_absolute_difference_in_changes_between_members_as_percent_of_their_mean_size": 8.1}, "LDA against r²SCAN+rVV10": {"on_each_member's_sign": {"agree": 1, "disagree": 0, "too_close_to_tell": 1}, "on_each_pair's_order": {"agree": 1, "disagree": 0}, "mean_difference": -0.049, "mean_absolute_difference_as_percent_of_the_mean_size": 22.6, "mean_absolute_difference_in_changes_between_members_as_percent_of_their_mean_size": 4.1}, "HSE06 against r²SCAN+rVV10": {"on_each_member's_sign": {"agree": 2, "disagree": 0}, "on_each_pair's_order": {"agree": 1, "disagree": 0}, "mean_difference": -0.015, "mean_absolute_difference_as_percent_of_the_mean_size": 6.9, "mean_absolute_difference_in_changes_between_members_as_percent_of_their_mean_size": 2.3}}}, {"quantity": "the highest climb to pass the defect, in the harder direction, less the clean wall's barrier, in eV", "methods_and_checks": ["Plane-wave PAW DFT at 0 K in the DFT code. The structures are r²SCAN+rVV10's, and the other methods are single points on those, scaled to their own lattices. These barriers are for a periodic cell, and none has been checked against a measurement. In AlN eight defects' effects on one changed by 100% of their mean size, on average, in a cell of twice the area. The wall was held flat, so that all the rows of atoms in one plane reverse together. A wall that moves row by row meets lower barriers."], "members": [{"member": "one defect to 93 Å²", "note": "The lowest place is at an end of the range, so a deeper one may lie beyond it.", "r²SCAN+rVV10": 0.557, "r²SCAN": 0.563, "PBEsol": 0.441, "LDA": 0.46, "HSE06": 0.519}, {"member": "one defect to 185 Å²", "note": "The lowest place is at an end of the range, so a deeper one may lie beyond it. Band 2 didn't fully converge, and the largest force at its top is 0.02 eV/Å.", "r²SCAN+rVV10": 0.22, "r²SCAN": 0.217, "PBEsol": 0.13, "LDA": 0.137, "HSE06": 0.173}], "agreement": {"margin": 0.02, "all methods": {"on_each_member's_sign": {"agree": 2, "disagree": 0}, "on_each_pair's_order": {"agree": 1, "disagree": 0}}, "r²SCAN against r²SCAN+rVV10": {"on_each_member's_sign": {"agree": 2, "disagree": 0}, "on_each_pair's_order": {"agree": 1, "disagree": 0}, "mean_difference": 0.0015, "mean_absolute_difference_as_percent_of_the_mean_size": 1.2, "mean_absolute_difference_in_changes_between_members_as_percent_of_their_mean_size": 2.7}, "PBEsol against r²SCAN+rVV10": {"on_each_member's_sign": {"agree": 2, "disagree": 0}, "on_each_pair's_order": {"agree": 1, "disagree": 0}, "mean_difference": -0.103, "mean_absolute_difference_as_percent_of_the_mean_size": 26.5, "mean_absolute_difference_in_changes_between_members_as_percent_of_their_mean_size": 7.7}, "LDA against r²SCAN+rVV10": {"on_each_member's_sign": {"agree": 2, "disagree": 0}, "on_each_pair's_order": {"agree": 1, "disagree": 0}, "mean_difference": -0.09, "mean_absolute_difference_as_percent_of_the_mean_size": 23.2, "mean_absolute_difference_in_changes_between_members_as_percent_of_their_mean_size": 4.2}, "HSE06 against r²SCAN+rVV10": {"on_each_member's_sign": {"agree": 2, "disagree": 0}, "on_each_pair's_order": {"agree": 1, "disagree": 0}, "mean_difference": -0.0425, "mean_absolute_difference_as_percent_of_the_mean_size": 10.9, "mean_absolute_difference_in_changes_between_members_as_percent_of_their_mean_size": 2.7}}}]}